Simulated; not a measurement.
{"film": "amorphous In–Sn–Zn oxide (In:Sn:Zn = 3:1:2)", "defect": "an oxygen vacancy", "series": "Oxygen vacancies in amorphous In–Sn–Zn oxide (In:Sn:Zn = 3:1:2), from site to site", "method": "Plane-wave PAW DFT in our DFT code, at the one k-point (¼, ¼, ¼) and at the film's own fixed lattice. r²SCAN found the structures, with the middle of a smooth cutoff at 330 eV in the searches and then at 540 eV. HSE06, DD-PBE0 and HISS are single points at those structures, at 510 eV. DD-PBE0 has 1/ε∞ = 0.251 of exact exchange, by the film's calculated ε∞, and HISS is a double range-separated hybrid. An even number of electrons was relaxed without spin, and then tested for a lower magnetic state in r²SCAN, but in the hybrids only at saddles with a narrow gap. \"HSE06, relaxed\" is no single point, but has each structure converged again in HSE06. At each charge DFT relaxed starting structures about the site, and for a full shell that stayed there a learned potential proposed more. The lowest form at the site was taken, which needn't be the lowest in the cell. Where hops were searched, it then settled, step by step, into any lower minimum that it reaches with its electrons kept, either over less than 0.2 eV or, if that minimum is no hop away, by a way no higher than its lowest hop. Values are for the settled form unless they say otherwise. A vacancy lies at that O site of the perfect film which is left over when all O are matched to those by the least movement, so it can move while trapped electrons stay on some of the same metals. An ionised one often settles at another site, and its main level then includes that move. Annealing, which wasn't done, would let an ionised one find lower sites and the glass close up further about it, and so raise its levels. Where no other start held two electrons, some moved metals or an O by 1 to 3 Å to make room for them, and how fast such a form arises is unknown. A hop moves an O or H by over 1.5 Å to another site, or changes what an H is bonded to. It keeps any trapped electrons at every minimum and saddle on its way, and in r²SCAN has a barrier back of at least 0.15 eV. Its barrier is r²SCAN's highest saddle over the start, with no zero-point energy or correction for images. Where it has several, those within 0.1 eV of that one were tested too, and some lower ones, as where its prefactor is large. Its rate adds the waiting time over any of them that lengthens the wait by a quarter or more in some method. An untested one may still be the slowest. A rate is along that one way, and counts no time in any minimum but the start. A hop's end may fall further. A single hop may be undone, so these aren't the activation energies of diffusion. Climbing-image nudged elastic bands (NEBs) ran towards the likeliest neighbouring minima. A saddle was sought at each hump, and any that converged was relaxed down both sides, until saddles, or NEBs with no hump, joined the two ends, or a few rounds had run. The lowest hops found are given, with each sort of end in turn. Rates are from harmonic transition-state theory with quantum modes and no thermal expansion, times Skodje and Truhlar's tunnelling factor for a parabolic barrier. A prefactor is one saddle's rate divided by exp(−barrier/kT), so it includes the zero-point energy, which the barrier leaves out. Every method's rate has r²SCAN's prefactor, in which any other mode within 15 cm⁻¹ of zero counts as 15. The modes are the whole cell's, at the lower cutoff. Structures and charges are r²SCAN's. A metal counts as bonded to O and to H within 2.65 and 2.45 Å for In, 2.6 and 2.35 Å for Sn and 2.5 and 2.25 Å for Zn. A bond to O is broken or made if it passes that by 0.15 Å on both sides. Coordinates are in Å from the O, the vacant site, the H or the middle of two H.", "film's_making": "The film is modelled by 6 cubic and periodic cells of 145 atoms, with no surface and no hydrogen of their own. They're fully oxidised (In at +3, Sn at +4, Zn at +2), so no cation dopes them, and they have no carriers. A learned potential cooled each from a melt, at 30 K/ps from 1,900 to 700 K, at no pressure. Its cations began mixed at random, and cells so small can't show whether they would separate. r²SCAN relaxed the cells to zero pressure, though a cube keeps a shear stress, mostly of 1 to 2 GPa, and aged them: it put a vacancy (neutral, and +2) or a proton at each O, or a hydride beside each metal atom, relaxed, undid that and relaxed again, and kept forms that were over 0.04 eV lower with no O–O or metal–metal bond. A wider search can still find lower ones. A sputtered or ALD film isn't made so, and its structure may differ.", "known_errors": "A random sample of defects was repeated, across some tens of amorphous oxides of In or Sn with various other cations. At the same structures, 55 r²SCAN barriers differed in VASP by 0.04 eV (root mean square; 5% of their mean). Against the RPA at the same structures, 227 barriers differed by 14% of their mean in r²SCAN, 8% in HSE06, 7% in DD-PBE0 and 18% in HISS (root mean squares). On average r²SCAN's were 7% lower, and HISS's 7% higher. The following tests are of the same methods in amorphous In–Ga–Zn oxides, and not in this film. At 34 sites r²SCAN's search was repeated with twice the effort and another seed. Of their 50 lowest barriers, 37 stayed within 0.05 eV. The rest moved by a median of 24%, and three several-fold, mostly as the defect began in another form. At the full cutoff and with opposite finite differences, 12 hops' r²SCAN prefactors moved by 0.08 of a decade (root mean square; 20%), but the harmonic approximation itself wasn't tested. Converged again in cells eight times as large, in r²SCAN at the lower cutoff, 61 barriers moved by 0.10 eV (root mean square; 12% of their mean), and most where the defect rearranges the film widely. Nine more had saddles whose filled level lay over r²SCAN's conduction edge or within 0.3 eV of it, and at least four of those ionised. Even with their electrons kept at the defect, the nine fell by 25% on average (17% in HSE06 at those structures), and two by over 75%. ", "lab_check": "Nothing that this method gives for defects in this film has been checked against measurements. Against six measured amorphous oxides with Sn or Mg, HSE06's gaps were on average 31% too narrow, and HISS's and DD-PBE0's 12 and 15% off (root mean squares). What follows is of the same method in oxides of In, Ga and Zn alone. We found no measured barrier or rate that is known to be this defect's, so these values are unchecked. Models of films' anneals and transistors' drift that were built on like calculations have missed their tests against measurements.", "cell": {"atoms": "In30 Sn10 Zn20 O85", "side_Å": 12.31, "film's_density_g/cm³": 6.55}, "site": "cell 6, site 115 (In2SnZn), an O that was chosen at random, apart from its cell's others", "charges": [{"charge": "+2", "start": {"vacant_O_site_in_the_perfect_film": {"its_metals_(and_how_many_O_each_has)": "Sn at 2.00 Å (6 O), Zn at 2.06 Å (5 O), In at 2.08 Å (6 O), In at 2.35 Å (5 O)", "Bader_charge_e": -1.31, "electron's_potential_energy_over_the_mean_at_O_eV": 0.04}}, "search": "11 relaxations at neighbouring places, 14 NEBs and 14 saddles", "hops": [{"hop": "the vacancy moves", "saddles_on_the_way": 2, "at_the_highest": "a rearrangement on the way", "film's_change": {"furthest_move": "O by 2.20 Å", "move_over_0.5_Å": "3 O and 3 Zn", "bonds_broken": "2 Zn–O", "bonds_made": "2 In–O, 2 Sn–O and 2 Zn–O"}, "saddle": {"its_unstable_mode_moves_most": "O", "moving_O's_metals": "Zn at 1.97 Å (4 O), Sn at 2.15 Å (6 O), In at 2.19 Å (5 O)", "atoms_within_3.5_Å_of_the_moving_O_xyz": "O 0.00 0.00 0.00; Zn 0.93 1.25 -1.20; Sn 0.28 -2.00 0.75; In -1.45 0.62 1.53; O -2.64 0.62 -0.23; In -1.89 -0.40 -1.99; O 2.06 -1.30 1.36; O -0.60 -1.07 2.54; Zn 2.35 0.54 1.56; O -0.60 1.26 -2.57; O 0.59 -2.96 -1.02; O -1.58 -2.79 0.90", "imaginary_wavenumber_cm⁻¹": 63}, "end": {"metals_about_the_emptied_site": "InZn3"}, "end_over_the_start_eV": {"r²SCAN": 0.23, "HSE06": 0.24, "DD-PBE0": 0.24, "HISS": 0.24, "HSE06, relaxed": 0.23}, "barrier_eV": {"r²SCAN": 0.48, "HSE06": 0.52, "DD-PBE0": 0.52, "HISS": 0.5, "HSE06, relaxed": 0.5}, "barrier's_range_across_methods": {"eV": 0.04, "percent_of_their_mean": 8}, "zero-point_change_eV": 0.01, "other_saddles_that_slow_it": [{"over_r²SCAN's_highest_eV": {"r²SCAN": 0.0, "HSE06": -0.03, "DD-PBE0": -0.03, "HISS": -0.08}, "imaginary_wavenumber_cm⁻¹": 57, "zero-point_change_eV": 0.02, "prefactor_THz": {"100 °C": 1.4, "250 °C": 1.5, "400 °C": 1.6}}], "rates": {"100 °C": {"prefactor_THz": 2.4, "log10_of_the_rate_per_second": {"r²SCAN": 5.5, "HSE06": 5.2, "DD-PBE0": 5.2, "HISS": 5.6, "HSE06, relaxed": 5.4}, "range_in_decades": 0.4}, "250 °C": {"prefactor_THz": 2.5, "log10_of_the_rate_per_second": {"r²SCAN": 7.4, "HSE06": 7.1, "DD-PBE0": 7.2, "HISS": 7.5, "HSE06, relaxed": 7.3}, "range_in_decades": 0.3}, "400 °C": {"prefactor_THz": 2.6, "log10_of_the_rate_per_second": {"r²SCAN": 8.4, "HSE06": 8.2, "DD-PBE0": 8.3, "HISS": 8.5, "HSE06, relaxed": 8.4}, "range_in_decades": 0.3}}, "notes": ["Its rates count the other saddle given too, while the barrier and the prefactor beside them are those of r²SCAN's highest alone. A height over it is from single points at both saddles, as the search left them, with spin tested only at a narrow gap. Relaxed HSE06 takes HSE06's."]}, {"hop": "the vacancy moves", "saddles_on_the_way": 1, "film's_change": {"furthest_move": "O by 1.84 Å", "move_over_0.5_Å": "3 O", "bonds_broken": "3 In–O and 1 Zn–O", "bonds_made": "2 In–O, 1 Sn–O and 1 Zn–O"}, "saddle": {"its_unstable_mode_moves_most": "O", "moving_O's_metals": "Sn at 1.98 Å (5 O), In at 2.16 Å (6 O)", "atoms_within_3.5_Å_of_the_moving_O_xyz": "O 0.00 0.00 0.00; Sn -0.01 0.24 1.97; In -0.50 -1.03 -1.84; In -2.02 1.56 -0.79; O 1.54 1.53 1.65; O -2.49 -0.61 -0.95; O -1.60 -0.97 2.26; O -1.05 0.88 -2.63; In 1.27 -2.63 1.13; Zn 0.84 3.02 0.10; O 1.48 -1.24 -2.52; O 1.36 -1.06 2.71; O -2.38 1.93 1.26; In -3.05 -1.40 0.90; O 3.02 -1.65 0.61", "imaginary_wavenumber_cm⁻¹": 141}, "end": {"metals_about_the_emptied_site": "In2Sn"}, "end_over_the_start_eV": {"r²SCAN": 0.34, "HSE06": 0.34, "DD-PBE0": 0.35, "HISS": 0.35, "HSE06, relaxed": 0.35}, "barrier_eV": {"r²SCAN": 0.62, "HSE06": 0.62, "DD-PBE0": 0.62, "HISS": 0.62, "HSE06, relaxed": 0.61}, "barrier's_range_across_methods": {"eV": 0.01, "percent_of_their_mean": 2}, "zero-point_change_eV": 0.0, "rates": {"100 °C": {"prefactor_THz": 6.8, "log10_of_the_rate_per_second": {"r²SCAN": 4.5, "HSE06": 4.5, "DD-PBE0": 4.5, "HISS": 4.5, "HSE06, relaxed": 4.6}, "range_in_decades": 0.2}, "250 °C": {"prefactor_THz": 7.0, "log10_of_the_rate_per_second": {"r²SCAN": 6.9, "HSE06": 6.9, "DD-PBE0": 6.9, "HISS": 6.9, "HSE06, relaxed": 7.0}, "range_in_decades": 0.1}, "400 °C": {"prefactor_THz": 7.1, "log10_of_the_rate_per_second": {"r²SCAN": 8.2, "HSE06": 8.2, "DD-PBE0": 8.2, "HISS": 8.2, "HSE06, relaxed": 8.3}, "range_in_decades": 0.1}}}, {"hop": "the vacancy moves", "saddles_on_the_way": 1, "film's_change": {"furthest_move": "O by 2.04 Å", "move_over_0.5_Å": "3 O and 1 Zn", "bonds_broken": "2 In–O and 2 Zn–O", "bonds_made": "2 In–O, 1 Sn–O and 2 Zn–O"}, "saddle": {"its_unstable_mode_moves_most": "O", "moving_O's_metals": "Zn at 1.89 Å (4 O), Sn at 1.92 Å (5 O)", "atoms_within_3.5_Å_of_the_moving_O_xyz": "O 0.00 0.00 0.00; Zn 0.04 1.77 -0.68; Sn -0.72 -1.37 1.13; O -0.49 -2.62 -0.46; O -0.59 2.55 1.07; In 2.61 -1.31 0.92; O 0.90 -2.17 2.03; O -1.39 -0.31 2.85; O -1.45 1.96 -2.05; O 1.67 2.00 -1.86; In -2.79 0.33 -1.56; In -2.09 1.53 2.07; O 3.13 -0.79 -1.12; Zn 1.36 2.82 1.40; O 2.85 1.83 0.71; O -3.29 1.07 0.38", "imaginary_wavenumber_cm⁻¹": 147}, "end": {"metals_about_the_emptied_site": "InSnZn2"}, "end_over_the_start_eV": {"r²SCAN": -0.15, "HSE06": -0.13, "DD-PBE0": -0.14, "HISS": -0.21, "HSE06, relaxed": -0.12}, "barrier_eV": {"r²SCAN": 0.67, "HSE06": 0.68, "DD-PBE0": 0.68, "HISS": 0.66, "HSE06, relaxed": 0.66}, "barrier's_range_across_methods": {"eV": 0.02, "percent_of_their_mean": 4}, "zero-point_change_eV": 0.0, "rates": {"100 °C": {"prefactor_THz": 8.3, "log10_of_the_rate_per_second": {"r²SCAN": 3.9, "HSE06": 3.7, "DD-PBE0": 3.7, "HISS": 4.0, "HSE06, relaxed": 4.0}, "range_in_decades": 0.3}, "250 °C": {"prefactor_THz": 9.0, "log10_of_the_rate_per_second": {"r²SCAN": 6.5, "HSE06": 6.4, "DD-PBE0": 6.4, "HISS": 6.6, "HSE06, relaxed": 6.6}, "range_in_decades": 0.2}, "400 °C": {"prefactor_THz": 9.3, "log10_of_the_rate_per_second": {"r²SCAN": 8.0, "HSE06": 7.9, "DD-PBE0": 7.9, "HISS": 8.0, "HSE06, relaxed": 8.0}, "range_in_decades": 0.2}}}]}, {"charge": "0", "start": {"vacant_O_site_in_the_perfect_film": {"its_metals_(and_how_many_O_each_has)": "Sn at 2.00 Å (6 O), Zn at 2.06 Å (5 O), In at 2.08 Å (6 O), In at 2.35 Å (5 O)", "Bader_charge_e": -1.31, "electron's_potential_energy_over_the_mean_at_O_eV": 0.04}, "trapped_electrons": {"of_the_highest_filled_level": "Sn with 5 O has 16% (and gains 0.68 e), In with 5 O has 10% (and gains 0.30 e)", "closest_of_those_metals": "Sn–In at 3.28 Å, against 3.85 in the perfect film"}}, "search": "12 relaxations at neighbouring places, 11 NEBs and 11 saddles", "ionising": "It can give electrons to the conduction band. In r²SCAN the lowest such way found has its top 0.00 eV over the start. That is only an upper bound, and has no rate, since the band lies well over its true edge at this k-point.", "hops": "None with a converged saddle and its electrons trapped all the way was found within about 3.5 eV, which doesn't show that there is none.", "notes": ["The search went on past any minimum in which its electrons stayed on the same two metals, or in the same lone pair of a Sn, Sb or Ge, and counted that as its own site."]}], "note_on_the_runs": "A run of rough relaxations has up to four, with the time of all and the steps of the longest.", "run_times": ["rough r²SCAN relaxations of a search, in our DFT code, 6 runs (144 atoms): 285 to 621 s each on 4 vCPUs (AMD EPYC, Intel Xeon).", "rough r²SCAN bands, with their saddles and descents, in our DFT code, 25 runs (144 atoms): 253 to 3,932 s each on 4 vCPUs (AMD EPYC, Intel Xeon).", "r²SCAN saddle search and single point, in our DFT code, 3 runs (144 atoms): 140 to 361 s each on 8 vCPUs (AMD EPYC, Intel Xeon).", "single points in HSE06, DD-PBE0, HISS, with the search for lower states, in our DFT code, 6 runs (144 atoms): 39 to 97 s each on one H100.", "HSE06 saddle search and single point, in our DFT code, 3 runs (144 atoms): 31 to 38 s each on one H100.", "r²SCAN relaxation and single point, in our DFT code, 4 runs (144 atoms): 222 to 402 s each on 8 vCPUs (Intel Xeon).", "HSE06 relaxation and single point, in our DFT code, 3 runs (144 atoms): 22 to 27 s each on one H100.", "the whole cell's rough r²SCAN force constants, by finite differences, in our DFT code, 5 runs (144 atoms): 168 to 221 s each on one H100.", "single points in r²SCAN, HSE06, DD-PBE0, HISS, with the search for lower states, in our DFT code, 2 runs (144 atoms): 37 to 39 s each on one H100."]}